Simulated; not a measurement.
{"material": "R-3c Zr₃O(10-11) on R-3m RbErS₂(10-14)", "family": "metals on semiconductors and insulators", "design": {"substrate": "RbErS2", "film": "Zr3O", "fit": 1}, "method": "One abrupt interface between two stoichiometric slabs in vacuum, at 0 K, with the film strained to the substrate. Indices are on the axes of each space group's standard setting. Each crystal was relaxed beforehand in r²SCAN+rVV10 in VASP. The learned potential PET-MAD ranked its faces and endings, and with D3 chose the arrangement, and but for magnetic metals and some other magnets set the film's thinning and inner displacements and each slab's far face, which DFT holds as they are. r²SCAN+rVV10 in our DFT code (PAW, 480 eV, dipole correction) relaxed up to 6 Å on each side of the interface, and the same atoms of each slab alone, for up to three pairs of endings. The values are those of the pair with the highest work of separation less the cost of its two cuts, which is the potential's less what the bare slabs gain in DFT. Band edges are those of the unstrained bulk crystals in HSE06, plus any spin–orbit shift from r²SCAN in VASP, lined up by the atoms' potentials in each slab's middle, and followed to the interface along any field there.", "check_against_measurements": {"summary": "The barriers were compared with published measurements on 249 pairs, whatever face was measured and with a pair's two barriers related by its measured gap, and were 0.45 eV off for electrons and 0.53 for holes (root mean square), with the largest misses on wide gaps. Their differences between two substrates under one metal beat predicting none, though for electrons only narrowly without the gaps of over 5 eV, but those between two metals on one substrate didn't: they were 0.44 eV off against 0.38, though 70% of those measured at 0.2 eV or more had the right sign. The works were compared with those of 62 pairs, mostly from liquid drops on ceramics or glass and then raised by 28% (the median by which the solid metals' calculated surface energies exceed their liquids' measured surface tensions), and were 0.76 J/m² too high on average, most of all on nitrides, SiC and diamond, and their differences were worse than predicting none (1.04 against 0.54 J/m²). The dipole is unchecked. Where two metals' barriers were calculated to differ by 0.65 eV or more, the measured difference was typically a third of that, so a ranking of metals is the calculation's, and may not hold in real contacts. The 25 electron barriers that were calculated at 0.6 eV or less, with 1.5 eV or more for holes, were 0.5 eV too low on average. About a fifth of the library was added after this comparison: most of its magnets, ordered alloys and semimetals, every crystal of over 24 atoms, and those with Pr, Nd or a noble gas. Eleven electron barriers with those metals, seven of them Cr's, were then 0.77 eV off, or 0.43 without Cr on BN, which was 2.2 eV too low. Three more were stopped unfinished.", "properties": {"electron barrier": {"bar": "missed, with an error in a change of substrate of 0.63 eV, against a bar of 0.40 and 1.31 for predicting no change", "least_change_taken_as_resolved": "0.65 eV"}, "hole barrier": {"bar": "missed, with an error in a change of substrate of 0.80 eV, against a bar of 0.40 and 1.71 for predicting no change", "least_change_taken_as_resolved": "0.8 eV"}}, "failed": {"a barrier's change between two metals on one substrate": "an error of 0.44 eV, against a bar of 0.40 and 0.38 for predicting no change", "work of separation": "an error in a change of 1.04 J/m², against a bar of 0.45 and 0.54 for predicting no change"}}, "known_limit": "Against measurements of liquid metals on crystals with a gap, this method's works of separation did worse than predicting no change. They are those of ideal, clean faces, and can be many times the measured ones, above all on diamond, SiC and nitrides. Where our DFT code holds a lanthanide's 4f shell in the core, it uses pslibrary's PAW files with an added f projector. That projector was set by agreement with VASP, so a repeat in VASP isn't wholly independent.", "warnings": ["The 4f electrons of Er are held in the core, as for a trivalent atom, by pslibrary's PAW files with an added f projector that was set by agreement with VASP.", "Nothing tests how far the two crystals would react in time, or whether this interface could be grown. Other faces, endings or oxygen contents can give very different values."], "caution": "Some of these results are doubtful; see the notes after them.", "substrate": {"formula": "RbErS2", "space_group": "R-3m", "lattice_lengths_A": [3.999, 3.999, 22.825], "face": "(10-14)", "cells_in_the_ending": 1, "outer_planes_before_relaxing": "RbErS, S at 0.5 Å, RbErS at 3.1 Å", "on_the_relaxed_bare_face": "each element's outermost atom lies at a depth of 0.0 Å for Rb, 0.1 Å for S and 0.5 Å for Er", "hse06_gap_eV": 3.16, "r2scan_rvv10_gap_without_spin_orbit_coupling_eV": 2.63, "spin_orbit_coupling_included": true, "bare_ionisation_energy_eV": 5.12, "bare_electron_affinity_eV": 1.96}, "film": {"formula": "Zr3O", "space_group": "R-3c", "lattice_lengths_A": [5.644, 5.644, 15.541], "face": "(10-11)", "cells_in_the_ending": 1, "outer_planes_before_relaxing": "Zr, Zr at 0.7 Å, O at 1.2 Å, Zr at 1.6 Å", "on_the_relaxed_bare_face": "each element's outermost atom lies at a depth of 0.0 Å for Zr and 1.0 Å for O", "note": "The lattice lengths are the unstrained crystal's, and the bare levels the strained film's.", "bare_work_function_eV": 3.2}, "fit": "5 cells of Zr₃O(10-11) on 4 of RbErS₂(10-14), with [2-31-1] along [3-2-1-1], in 142.4 Å² and 212 atoms; the film is strained by −2.4% and −4.8% in the plane and +4.3% along its normal", "values": {"electron_barrier_eV": 0.21, "hole_barrier_eV": 2.95, "work_of_separation_J_per_m2": 1.07, "shortest_distance_across_A": 2.61, "interface_dipole_eV": 1.03}, "standard_errors": {"electron_barrier_eV": 0.2, "hole_barrier_eV": 0.2, "interface_dipole_eV": 0.2}, "definitions": {"electron_barrier_eV": "The substrate's conduction edge less the Fermi level.", "hole_barrier_eV": "The Fermi level less the substrate's valence edge.", "work_of_separation_J_per_m2": "The energy to part the interface into two relaxed slabs, with the film still strained.", "shortest_distance_across_A": "The shortest distance between an atom of the substrate and one of the film.", "interface_dipole_eV": "How far joining raises the film's levels against the substrate's, from where a common vacuum level puts them.", "standard_errors": "Rough allowances for tied endings, a field in a slab, charge in r²SCAN's bands or a semimetal's gap on the k-mesh. They aren't statistical, and leave out the method's own error."}, "search": ["the learned potential PET-MAD, with D3's dispersion, relaxed 48 placings of 3 pairs of endings, and has a work of separation of 1.19 J/m² for this one", "RbErS₂ ends, before relaxing and in one cell of its face, in RbErS, S at 0.5 Å, RbErS at 3.1 Å", "Zr₃O ends, before relaxing and in one cell of its face, in Zr, Zr at 0.7 Å, O at 1.2 Å, Zr at 1.6 Å", "the potential has no spin, and was given Y in place of Er"], "other_endings": ["in the same DFT with Zr₃O ending in O, Zr at 0.4 Å, Zr at 1.2 Å, Zr at 1.9 Å, which ranks 0.14 J/m² behind: electron barrier 0.42 eV, hole barrier 2.75 eV, dipole +1.26 eV and work of separation 0.91 J/m², with a bare work function of 3.64 eV for Zr₃O and O–Er nearest across (its joined cell's furthest atom, of S, moved 1.67 Å; less sure, for a rearranged joined cell and the start of a reaction or of mixing)", "in the same DFT with Zr₃O ending in Zr, O at 0.4 Å, Zr at 0.9 Å, Zr at 1.6 Å, which ranks 0.17 J/m² behind: electron barrier 0.26 eV, hole barrier 2.90 eV, dipole +0.77 eV and work of separation 0.90 J/m², with a bare work function of 2.99 eV for Zr₃O and Zr–S nearest across (its joined cell's furthest atom, of S, moved 0.51 Å; less sure, for charge in r²SCAN's own bands)"], "bonding": "shortest distance across 2.61 Å (Zr–S, the film's atom first); contacts within 1.17 times their covalent radii and 0.7 Å of both atoms' shortest: Zr–S 11.2 per nm² at 2.61–3.25 Å, Zr–Er 5.6 per nm² at 3.11–3.94 Å, Zr–Rb 4.9 per nm² at 3.40–3.81 Å", "structure": {"cell_A": [[3.999, 8.9, 0.0], [-11.998, 8.9, 0.0], [0.0, 0.0, 44.8]], "symbols": "S Rb Er S S Rb Er S S Rb Er S S Rb Er S S Rb Er S S Rb Er S S Rb Er S S Rb Er S S Rb Er S S Rb Er S S Rb Er S S Rb Er S S Rb Er S S Rb Er S S Rb Er S S Rb Er S S Rb Er S S Rb Er S S Rb Er S S Rb Er S S Rb Er S S Rb Er S S Rb Er S S Rb Er S S Rb Er S S Rb Er S S Rb Er S S Rb Er S Zr O Zr Zr Zr O Zr Zr Zr O Zr Zr Zr O Zr Zr Zr O Zr Zr Zr O Zr Zr Zr O Zr Zr Zr O Zr Zr Zr O Zr Zr Zr O Zr Zr Zr O Zr Zr Zr O Zr Zr Zr O Zr Zr Zr O Zr Zr Zr O Zr Zr Zr O Zr Zr Zr O Zr Zr Zr O Zr Zr Zr O Zr Zr Zr O Zr Zr Zr O Zr Zr Zr O Zr Zr Zr O Zr Zr Zr O Zr Zr Zr O Zr Zr", "substrate_atoms": 112, "positions_from_the_learned_potential_A": [[-6.0, 9.52, 6.67], [-7.99, 6.87, 6.62], [-4.0, 11.25, 7.12], [-6.0, 13.17, 7.1], [-8.0, 11.35, 9.76], [-10.0, 8.73, 9.86], [-6.0, 13.26, 9.87], [-8.0, 6.2, 10.08], [-6.0, 13.21, 12.65], [-4.0, 10.61, 12.88], [-8.0, 6.16, 12.88], [-10.0, 8.01, 13.11], [-8.0, 15.01, 15.62], [-6.0, 12.41, 15.84], [-10.0, 7.96, 15.84], [-4.0, 9.81, 16.07], [-10.0, 7.91, 18.58], [-4.0, 14.21, 18.81], [-4.0, 9.76, 18.81], [-6.0, 11.6, 19.03], [-8.02, 9.73, 21.62], [-5.98, 16.02, 21.79], [-6.02, 11.56, 21.74], [-4.01, 13.38, 22.02], [-6.15, 11.51, 24.98], [-7.88, 8.71, 24.57], [-7.83, 13.68, 24.95], [-5.61, 15.1, 25.67], [-2.0, 9.52, 6.67], [-3.99, 6.87, 6.62], [-0.0, 11.25, 7.12], [-2.0, 13.17, 7.1], [-4.0, 11.35, 9.76], [-6.0, 8.73, 9.86], [-2.0, 13.26, 9.87], [-4.0, 6.2, 10.08], [-2.0, 13.21, 12.65], [-0.0, 10.61, 12.88], [-4.0, 6.16, 12.88], [-6.0, 8.01, 13.11], [-8.0, 6.11, 15.62], [-2.0, 12.41, 15.84], [-6.0, 7.96, 15.84], [-0.0, 9.81, 16.07], [-6.0, 7.91, 18.58], [-4.0, 5.31, 18.81], [-0.0, 9.76, 18.81], [-2.0, 11.6, 19.03], [-4.07, 9.67, 21.57], [-6.0, 7.0, 21.71], [-1.99, 11.48, 21.76], [-4.03, 4.46, 22.2], [-2.1, 11.05, 24.52], [-4.41, 8.86, 24.56], [-3.89, 13.05, 24.7], [-5.92, 6.11, 25.08], [-10.0, 9.52, 6.67], [-7.99, 15.77, 6.62], [-8.0, 11.25, 7.12], [-10.0, 13.17, 7.1], [0.0, 2.45, 9.76], [2.0, 8.73, 9.86], [-10.0, 13.26, 9.87], [-8.0, 15.1, 10.08], [-10.0, 13.21, 12.65], [-8.0, 10.61, 12.88], [-8.0, 15.06, 12.88], [2.0, 8.01, 13.11], [0.0, 6.11, 15.62], [-10.0, 12.41, 15.84], [2.0, 7.96, 15.84], [-8.0, 9.81, 16.07], [2.0, 7.91, 18.58], [-8.0, 14.21, 18.81], [-8.0, 9.76, 18.81], [-10.0, 11.6, 19.03], [0.06, 0.86, 21.63], [2.1, 7.16, 21.75], [-9.96, 11.64, 21.73], [-7.95, 13.47, 22.15], [-9.92, 11.91, 25.08], [-11.78, 9.36, 24.72], [-0.05, 4.77, 24.51], [2.01, 6.49, 25.17], [2.0, 9.52, 6.67], [0.01, 6.87, 6.62], [-0.0, 2.35, 7.12], [-2.0, 4.27, 7.1], [0.0, 11.35, 9.76], [-2.0, 8.73, 9.86], [-2.0, 4.36, 9.87], [-0.0, 6.2, 10.08], [-2.0, 4.31, 12.65], [-0.0, 1.71, 12.88], [-0.0, 6.16, 12.88], [-2.0, 8.01, 13.11], [-4.0, 6.11, 15.62], [-2.0, 3.51, 15.84], [-2.0, 7.96, 15.84], [-0.0, 0.91, 16.07], [-2.0, 7.91, 18.58], [-0.0, 5.31, 18.81], [-0.0, 0.86, 18.81], [-2.0, 2.7, 19.03], [0.04, 9.65, 21.58], [-2.08, 7.12, 21.82], [-2.01, 2.67, 21.79], [0.02, 4.59, 21.87], [-1.88, 2.73, 24.68], [0.12, 8.82, 24.63], [-4.18, 4.09, 25.0], [-2.22, 6.26, 25.66], [1.26, 7.39, 38.17], [-3.58, 11.04, 37.82], [-1.66, 7.42, 37.33], [0.31, 9.88, 36.65], [-2.67, 10.08, 35.95], [-1.17, 8.58, 35.46], [0.35, 7.11, 34.97], [-3.45, 12.66, 34.24], [-0.65, 9.68, 33.56], [0.35, 11.59, 33.04], [-3.46, 9.93, 32.44], [-1.46, 12.31, 31.83], [-4.46, 12.49, 31.14], [-2.94, 11.04, 30.56], [-1.41, 9.58, 30.05], [1.16, 7.9, 29.36], [-2.5, 12.19, 28.69], [-0.64, 8.69, 28.07], [0.56, 10.53, 27.74], [-2.24, 9.82, 27.02], [-4.34, 9.17, 38.17], [-9.18, 12.82, 37.82], [-7.26, 9.2, 37.33], [-5.29, 11.66, 36.65], [-8.27, 11.86, 35.95], [-6.77, 10.36, 35.46], [-5.25, 8.89, 34.97], [-9.05, 14.44, 34.24], [-6.25, 11.46, 33.56], [-5.25, 13.37, 33.04], [-9.07, 11.7, 32.51], [-7.07, 14.03, 31.88], [1.96, 5.38, 31.12], [-8.55, 12.74, 30.62], [-6.97, 11.29, 30.11], [-4.41, 9.65, 29.16], [-8.0, 13.75, 28.72], [-6.28, 10.41, 28.17], [-5.35, 12.32, 27.59], [-8.15, 11.16, 27.09], [-9.94, 10.95, 38.17], [-2.78, 5.7, 37.82], [-0.86, 2.08, 37.33], [1.11, 4.54, 36.65], [-1.87, 4.74, 35.95], [-0.37, 3.24, 35.46], [-10.85, 10.67, 34.97], [-2.66, 7.32, 34.24], [0.15, 4.34, 33.56], [1.15, 6.25, 33.04], [-2.66, 4.6, 32.45], [-0.66, 6.98, 31.8], [-3.65, 7.19, 31.09], [-2.12, 5.71, 30.54], [-0.58, 4.23, 30.06], [-10.01, 11.4, 29.4], [-1.65, 6.82, 28.61], [0.16, 3.2, 28.21], [1.47, 4.77, 27.34], [-1.53, 4.06, 27.13], [-3.54, 3.83, 38.17], [-8.38, 7.48, 37.82], [-2.46, 12.76, 37.33], [-4.49, 6.32, 36.65], [-7.47, 6.52, 35.95], [-5.97, 5.02, 35.46], [-4.45, 3.55, 34.97], [-8.25, 9.1, 34.24], [-5.45, 6.12, 33.56], [-4.45, 8.03, 33.04], [-8.26, 6.37, 32.54], [-6.26, 8.75, 31.86], [-9.26, 8.94, 31.17], [-7.74, 7.46, 30.67], [-6.18, 6.01, 30.14], [-3.62, 4.4, 29.28], [-7.25, 8.55, 28.78], [-5.53, 5.17, 28.23], [-4.32, 6.78, 27.42], [-7.39, 6.02, 27.24], [-5.14, 14.51, 38.17], [2.02, 9.26, 37.82], [-8.06, 14.54, 37.33], [-10.09, 8.1, 36.65], [2.93, 8.3, 35.95], [-7.57, 15.7, 35.46], [-6.05, 14.23, 34.97], [-1.86, 1.98, 34.24], [-7.05, 16.8, 33.56], [-10.05, 9.81, 33.04], [2.11, 8.16, 32.52], [0.12, 1.63, 31.86], [1.14, 10.73, 31.11], [2.64, 9.22, 30.64], [-7.84, 16.6, 30.23], [-5.23, 15.01, 29.53], [-0.75, 1.32, 28.76], [-7.08, 15.66, 28.41], [-9.95, 8.46, 27.71], [3.18, 7.44, 27.29]], "relaxed_positions_A": [[-6.0, 9.52, 6.67], [-7.99, 6.87, 6.62], [-4.0, 11.25, 7.12], [-6.0, 13.17, 7.1], [-8.0, 11.35, 9.76], [-10.0, 8.73, 9.86], [-6.0, 13.26, 9.87], [-8.0, 6.2, 10.08], [-6.0, 13.21, 12.65], [-4.0, 10.61, 12.88], [-8.0, 6.16, 12.88], [-10.0, 8.01, 13.11], [-8.0, 15.01, 15.62], [-6.0, 12.41, 15.84], [-10.0, 7.96, 15.84], [-4.0, 9.81, 16.07], [-10.0, 7.91, 18.58], [-4.0, 14.21, 18.81], [-4.0, 9.76, 18.81], [-6.0, 11.6, 19.03], [-8.01, 9.74, 21.56], [-5.98, 16.02, 21.8], [-6.02, 11.57, 21.76], [-4.0, 13.35, 21.99], [-6.13, 11.48, 24.81], [-7.95, 8.62, 24.51], [-7.83, 13.64, 24.88], [-5.59, 14.87, 25.7], [-2.0, 9.52, 6.67], [-3.99, 6.87, 6.62], [0.0, 11.25, 7.12], [-2.0, 13.17, 7.1], [-4.0, 11.35, 9.76], [-6.0, 8.73, 9.86], [-2.0, 13.26, 9.87], [-4.0, 6.2, 10.08], [-2.0, 13.21, 12.65], [0.0, 10.61, 12.88], [-4.0, 6.16, 12.88], [-6.0, 8.01, 13.11], [-8.0, 6.11, 15.62], [-2.0, 12.41, 15.84], [-6.0, 7.96, 15.84], [0.0, 9.81, 16.07], [-6.0, 7.91, 18.58], [-4.0, 5.31, 18.81], [0.0, 9.76, 18.81], [-2.0, 11.6, 19.03], [-4.06, 9.68, 21.5], [-6.0, 7.01, 21.73], [-1.98, 11.46, 21.75], [-4.04, 4.45, 22.08], [-2.04, 11.06, 24.47], [-4.37, 8.82, 24.49], [-3.88, 13.0, 24.64], [-5.92, 6.03, 25.04], [-10.0, 9.52, 6.67], [-7.99, 15.77, 6.62], [-8.0, 11.25, 7.12], [-10.0, 13.17, 7.1], [0.0, 2.45, 9.76], [2.0, 8.73, 9.86], [-10.0, 13.26, 9.87], [-8.0, 15.1, 10.08], [-10.0, 13.21, 12.65], [-8.0, 10.61, 12.88], [-8.0, 15.06, 12.88], [2.0, 8.01, 13.11], [0.0, 6.11, 15.62], [-10.0, 12.41, 15.84], [2.0, 7.96, 15.84], [-8.0, 9.81, 16.07], [2.0, 7.91, 18.58], [-8.0, 14.21, 18.81], [-8.0, 9.76, 18.81], [-10.0, 11.6, 19.03], [0.07, 0.88, 21.56], [2.11, 7.18, 21.77], [-9.95, 11.66, 21.76], [-7.93, 13.46, 22.08], [-9.92, 11.92, 24.88], [-11.78, 9.42, 24.7], [-0.04, 4.77, 24.44], [2.03, 6.46, 25.06], [2.0, 9.52, 6.67], [0.01, 6.87, 6.62], [0.0, 2.35, 7.12], [-2.0, 4.27, 7.1], [0.0, 11.35, 9.76], [-2.0, 8.73, 9.86], [-2.0, 4.36, 9.87], [-0.0, 6.2, 10.08], [-2.0, 4.31, 12.65], [0.0, 1.71, 12.88], [0.0, 6.16, 12.88], [-2.0, 8.01, 13.11], [-4.0, 6.11, 15.62], [-2.0, 3.51, 15.84], [-2.0, 7.96, 15.84], [0.0, 0.91, 16.07], [-2.0, 7.91, 18.58], [0.0, 5.31, 18.81], [0.0, 0.86, 18.81], [-2.0, 2.7, 19.03], [0.05, 9.67, 21.54], [-2.05, 7.15, 21.85], [-1.99, 2.69, 21.77], [0.05, 4.58, 21.82], [-1.84, 2.8, 24.49], [0.24, 8.93, 24.72], [-4.13, 4.11, 24.82], [-2.22, 6.2, 25.53], [1.24, 7.39, 38.15], [-3.6, 11.03, 37.8], [-1.68, 7.42, 37.3], [0.29, 9.87, 36.63], [-2.69, 10.08, 35.92], [-1.19, 8.58, 35.44], [0.33, 7.11, 34.94], [-3.47, 12.66, 34.21], [-0.67, 9.67, 33.53], [0.33, 11.58, 33.01], [-3.49, 9.93, 32.42], [-1.47, 12.27, 31.79], [-4.46, 12.5, 31.09], [-2.96, 11.02, 30.52], [-1.45, 9.54, 29.99], [1.14, 7.9, 29.34], [-2.49, 12.16, 28.64], [-0.69, 8.68, 27.99], [0.49, 10.57, 27.85], [-2.28, 9.8, 26.98], [-4.36, 9.17, 38.15], [-9.2, 12.81, 37.8], [-7.28, 9.2, 37.3], [-5.31, 11.65, 36.63], [-8.28, 11.86, 35.92], [-6.79, 10.36, 35.44], [-5.27, 8.89, 34.94], [-9.07, 14.44, 34.21], [-6.27, 11.45, 33.53], [-5.27, 13.36, 33.01], [-9.08, 11.69, 32.46], [-7.09, 14.01, 31.83], [1.93, 5.37, 31.08], [-8.58, 12.73, 30.57], [-6.99, 11.3, 30.02], [-4.42, 9.69, 29.15], [-8.04, 13.74, 28.66], [-6.32, 10.41, 28.09], [-5.33, 12.29, 27.49], [-8.16, 11.15, 27.01], [-9.96, 10.95, 38.15], [-2.8, 5.69, 37.8], [-0.88, 2.08, 37.3], [1.09, 4.53, 36.63], [-1.89, 4.74, 35.92], [-0.39, 3.24, 35.44], [-10.87, 10.67, 34.94], [-2.67, 7.32, 34.21], [0.13, 4.33, 33.53], [1.13, 6.24, 33.01], [-2.69, 4.6, 32.42], [-0.68, 6.95, 31.75], [-3.66, 7.19, 31.06], [-2.16, 5.7, 30.48], [-0.62, 4.22, 29.97], [-10.04, 11.44, 29.36], [-1.67, 6.79, 28.51], [0.14, 3.21, 28.16], [1.42, 4.78, 27.27], [-1.56, 3.97, 27.03], [-3.56, 3.83, 38.15], [-8.4, 7.47, 37.8], [-2.48, 12.76, 37.3], [-4.51, 6.31, 36.63], [-7.48, 6.52, 35.92], [-5.99, 5.02, 35.44], [-4.47, 3.55, 34.94], [-8.27, 9.1, 34.21], [-5.47, 6.11, 33.53], [-4.47, 8.02, 33.01], [-8.29, 6.38, 32.51], [-6.28, 8.76, 31.8], [-9.29, 8.93, 31.11], [-7.76, 7.46, 30.62], [-6.21, 6.03, 30.09], [-3.66, 4.49, 29.27], [-7.23, 8.54, 28.71], [-5.54, 5.15, 28.21], [-4.39, 6.76, 27.35], [-7.4, 5.97, 27.21], [-5.16, 14.51, 38.15], [2.0, 9.25, 37.8], [-8.08, 14.54, 37.3], [-10.11, 8.09, 36.63], [2.91, 8.3, 35.92], [-7.59, 15.7, 35.44], [-6.07, 14.23, 34.94], [-1.87, 1.98, 34.21], [-7.07, 16.79, 33.53], [-10.07, 9.8, 33.01], [2.09, 8.15, 32.47], [0.11, 1.61, 31.81], [1.14, 10.72, 31.06], [2.62, 9.19, 30.59], [-7.85, 16.59, 30.15], [-5.26, 15.04, 29.49], [-0.75, 1.28, 28.67], [-7.08, 15.62, 28.29], [-9.97, 8.47, 27.73], [3.17, 7.41, 27.2]], "largest_force_eV_per_A": 0.077}, "notes_on_the_results": {"warnings": ["The Fermi level has reached r²SCAN's own conduction band, whose carriers hold it back, so the barriers are less sure. The edges are read just behind the relaxed atoms."]}, "run_times": ["structure search with the learned potential PET-MAD and D3 (212 atoms): 387 s on 16 vCPUs (AMD EPYC).", "r²SCAN+rVV10 potentials and edges of a bulk crystal in our DFT code (4 atoms): 11 s on 16 vCPUs (Intel Xeon).", "HSE06 band edges of a bulk crystal in our DFT code (4 atoms): 19 s on 16 vCPUs (AMD EPYC).", "r²SCAN+rVV10 relaxation of a slab in our DFT code, 7 runs (100 to 212 atoms): 225 to 2,125 s each on 16 vCPUs (AMD EPYC, Intel Xeon).", "r²SCAN+rVV10 single point of a slab in our DFT code, 3 runs (212 atoms): 191 to 248 s each on 60 vCPUs (AMD EPYC, Intel Xeon).", "r²SCAN+rVV10 single point of a slab in our DFT code, 4 runs (100 to 112 atoms): 92 to 138 s each on 16 vCPUs (AMD EPYC)."]}